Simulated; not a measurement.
{"reaction": "Ti(N(CH3)2)4 + SiHCl3 → Ti(N(CH3)2)3(SiCl3) + HN(CH3)2", "what": "Silylation in the gas: the SiCl3 of SiHCl3 takes the place of N(CH3)2 on Ti, and that leaves with its H.", "about": "One reaction of two uncharged molecules in the gas. The first is a precursor for atomic layer or chemical vapour deposition, a fragment of one or the product of its earlier exchanges, and the other a co-reactant, etchant, by-product or radical that it may meet. Such reactions run where doses overlap, and are only analogues of those on a surface. The reaction was listed by rule, so the same pair may react faster in another way, and its molecules may never have been made. Each is taken as a monomer, though some, such as BH3 and many of Al's, dimerise. Formulas show which atoms are joined, and no multiple bonds.", "method": {"program": "PySCF 2.15.1, in Gaussian basis sets with density fitting. Elements beyond Kr have scalar-relativistic core potentials, and lighter ones no relativity.", "search": "The learned potential OrbMol-v2 searched each molecule's shapes, conformers and spins. It sought the path from random guesses with the bonds half made, and by drawing the free molecules together, and followed each saddle down on both sides. Isomers of one complex are taken to interconvert freely.", "structures": "The lowest few forms of each molecule and the lowest path's saddles were relaxed in ωB97X-D3(BJ), in def2-TZVP with def2-SVP on C and H. So were that path's intermediates, and the reactants' complex and the deepest one where the potential binds them by over 34 kJ/mol, in one whole spin. That functional also gave the harmonic vibrations (by finite differences), the dipoles, the Mayer bond orders and the Hirshfeld charges, whose free atoms are spherical, spin-restricted Hartree–Fock ones.", "energies": "Single points on those structures in def2-TZVPD, with no counterpoise correction. ωB97M-V is the main method, and each molecule has the spin that is lowest in it. Open shells are unrestricted, and so is a singlet saddle, pair's complex or molecule with a partly filled d shell, where ωB97X-D3(BJ) finds that lower. Those states were tested for stability only in that functional, from which the others start. The d⁰ molecules of Cr, Ru and Os were tested too, unless a doubt says otherwise, but are taken as open shells only where all four functionals prefer that by 8 kJ/mol or more, since exact exchange favours it. Other singlet molecules are restricted and untested. r²SCAN has no exact exchange, and usually puts barriers too low. Spin–orbit coupling is left out, but for the levels of free O, OH and halogen atoms, which are from separate first-order PBE0 runs in our DFT code.", "thermal_terms": "Ideal gases at 1 bar, of rigid rotors with unscaled harmonic vibrations, each in one conformer. The entropy of modes under about 100 cm⁻¹ is damped by Grimme's formula. All the methods share these terms."}, "known_errors": ["Against measurements on small molecules, ωB97M-V missed three of our five marks. Its reaction enthalpies are off by 7 kJ/mol on average (8%) in 27 cases with no transition metal, which passed, and by 20 (24%) in 14 with one, which missed. Its 16 rates of abstraction are off threefold on average, which passed. Its 12 other rates are off twentyfold, and their changes between like cases by 106%, which missed. The worst are its only two of transition metals: Ti(NMe2)4 with NH3 is ten million times too slow, for no known reason, and Fe(CO)4 with H2, which changes spin, 20,000 times too fast. Its 20 activation energies are off by 7 kJ/mol (42%), which missed. In that order CCSD(T), which lacks that Ti case, is off by 6%, 16%, elevenfold, eightfold and 21%. Four more cases have no calculated rate. Nearly all the rates are of silanes and germanes, and none is of Mo, W, Ru, Rh or Ir, nor of an exchange between centres, a silylation, an addition to an oxo or a transfer of O.", "In 47 random cases with a rate, most of them small, a separate search from other random starts gave one over ten times higher in 1 (2%), by 300,000 times, and over ten times lower in 2.", "DFT refines only the potential's lowest saddle for a stage, unless that fails. "], "molecules": {"Ti(N(CH3)2)4": {"spin": "singlet", "reacting_bonds": ["Ti–N 1.90 Å, order 0.96"], "dipole_D": 0.0, "symmetry_number": 2}, "SiHCl3": {"spin": "singlet", "reacting_bonds": ["H–Si 1.47 Å, order 0.94"], "dipole_D": 0.83, "symmetry_number": 3}, "Ti(N(CH3)2)3(SiCl3)": {"spin": "singlet", "reacting_bonds": ["Ti–Si 2.55 Å, order 0.83"], "dipole_D": 5.83, "symmetry_number": 3}, "HN(CH3)2": {"spin": "singlet", "reacting_bonds": ["H–N 1.01 Å, order 0.98"], "dipole_D": 1.07, "symmetry_number": 1}}, "reaction_enthalpy_at_298_K_kJ_mol": {"ωB97M-V": 35.5, "PW6B95-D3(BJ)": 26.5, "PBE0-D3(BJ)": 26.1, "r²SCAN-D4": 41.3, "range": "15.2 kJ/mol, 47% of their mean size", "signs": "agree"}, "of_which_zero_point_kJ_mol": 11.9, "reaction_entropy_at_298_K_J_mol_K": -5.0, "ωB97M-V_reaction_free_energy_at_1_bar_kJ_mol": {"100 °C": 37.5, "200 °C": 38.1, "300 °C": 38.9, "400 °C": 39.7}, "paths": [{"whole_spin": "singlet", "tries": 272, "path": "The lowest found, which DFT didn't confirm whole, so it has no rate. A lower one may exist.", "stages": [{"saddle_between": "the reactants' complex and an intermediate that of the reacting bonds has only the old Ti–N and the new H–N, by descents on the potential, whose saddle is like this one", "imaginary_mode_cm-1": "1449i", "enthalpy_over_the_free_reactants_at_298_K_kJ_mol": {"ωB97M-V": 45.2, "PW6B95-D3(BJ)": 38.0, "PBE0-D3(BJ)": 26.1, "r²SCAN-D4": 31.9, "range": "19.1 kJ/mol, 54% of their mean size", "signs": "agree"}, "of_which_zero_point_kJ_mol": -1.7, "entropy_at_298_K_J_mol_K": -169.4, "parting": ["Ti–N 2.03 Å, order 0.60", "H–Si 1.80 Å, order 0.79"], "forming": ["Ti–Si 4.20 Å, order 0.03", "H–N 1.35 Å, order 0.26"], "charge_on_the_first_reactants_atoms_e": 0.33, "structure_Å": "Ti 0.00 0.00 0.00; C 2.87 -0.56 0.71; H 3.59 -0.98 -0.01; H 2.94 0.54 0.66; H 3.17 -0.88 1.72; N 1.52 -1.00 0.40; C 1.36 -2.44 0.43; H 0.32 -2.72 0.23; H 1.99 -2.93 -0.33; H 1.62 -2.86 1.42; C -1.73 0.30 -2.16; H -2.52 -0.43 -2.43; H -1.58 0.98 -3.02; H -2.13 0.91 -1.33; N -0.50 -0.35 -1.77; C 0.08 -1.19 -2.79; H -0.62 -2.00 -3.09; H 1.01 -1.65 -2.42; H 0.33 -0.61 -3.70; C 0.79 2.13 1.58; H 0.84 1.21 2.20; H 0.11 2.83 2.09; H 1.80 2.57 1.58; N 0.34 1.82 0.23; C 0.25 2.97 -0.64; H -0.46 3.72 -0.26; H -0.08 2.65 -1.64; H 1.24 3.46 -0.75; C -2.39 -1.67 0.74; H -1.80 -2.38 0.16; H -2.81 -2.21 1.61; H -3.22 -1.31 0.12; N -1.55 -0.55 1.19; C -2.36 0.47 1.85; H -3.10 0.92 1.16; H -1.72 1.28 2.24; H -2.91 0.04 2.71; Cl 0.18 -3.78 3.86; Si -0.27 -1.74 3.81; H -0.93 -1.09 2.27; Cl -1.38 -1.43 5.55; Cl 1.58 -0.84 4.24"}, {"no_saddle_in_DFT": "The potential has one between an intermediate and the products' complex. Its run crashed, or ran out of time or memory."}], "lowest_complexes_found": [{"what": "an intermediate that of the reacting bonds has only the old Ti–N and the new H–N", "enthalpy_over_the_free_reactants_at_298_K_kJ_mol": {"ωB97M-V": 30.3, "PW6B95-D3(BJ)": 25.7, "PBE0-D3(BJ)": 32.9, "r²SCAN-D4": 47.2, "range": "21.5 kJ/mol, 63% of their mean size", "signs": "agree"}, "entropy_at_298_K_J_mol_K": -178.8, "parting": ["Ti–N 2.16 Å, order 0.48", "H–Si 3.21 Å, order 0.00"], "forming": ["Ti–Si 4.80 Å, order 0.00", "H–N 1.03 Å, order 0.87"], "charge_on_the_first_reactants_atoms_e": 0.54}]}], "run_times": ["search over shapes, conformers and spins, with the learned potential OrbMol-v2, 2 runs (32 to 37 atoms): 112 to 215 s each on 16 vCPUs (AMD EPYC, Intel Xeon).", "ωB97X-D3(BJ) relaxations and vibrations, and single points in four functionals, in PySCF (37 atoms): 5,897 s on 16 vCPUs (Intel Xeon).", "search over shapes, conformers and spins, with the learned potential OrbMol-v2, 2 runs (5 to 10 atoms): 15 to 25 s each on 4 vCPUs (AMD EPYC).", "ωB97X-D3(BJ) relaxations and vibrations, and single points in four functionals, in PySCF (5 atoms): 83 s on 8 vCPUs (Intel Xeon).", "ωB97X-D3(BJ) relaxations and vibrations, and single points in four functionals, in PySCF (32 atoms): 3,550 s on 32 vCPUs (AMD EPYC).", "ωB97X-D3(BJ) relaxations and vibrations, and single points in four functionals, in PySCF (10 atoms): 95 s on 4 vCPUs (AMD EPYC).", "search for a reaction's path, with the learned potential OrbMol-v2, 2 runs (42 atoms): 2,016 to 3,267 s each on 16 vCPUs (AMD EPYC, Intel Xeon).", "ωB97X-D3(BJ) saddle search and vibrations, and single points in four functionals, in PySCF (42 atoms): 14,734 s on 32 vCPUs (AMD EPYC).", "a saddle search in PySCF, with no result as it passed its time limit: 60,004 s on 32 vCPUs (AMD EPYC).", "a saddle search in PySCF, with no result as it passed its time limit: 60,004 s on 60 vCPUs (AMD EPYC).", "ωB97X-D3(BJ) relaxation of a complex, in PySCF (42 atoms): 3,759 s on 32 vCPUs (AMD EPYC).", "ωB97X-D3(BJ) relaxation of a complex, its vibrations, and single points in four functionals, in PySCF (42 atoms): 12,310 s on 32 vCPUs (AMD EPYC)."]}